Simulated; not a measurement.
{"material": "Pnma GeS(100) on P6₃22 BaAl₂O₄(0001)", "family": "junctions of semiconductors and insulators", "design": {"substrate": "BaAl2O4", "film": "GeS", "fit": 1}, "method": "One abrupt interface between two stoichiometric slabs in vacuum, at 0 K, with the film strained to the substrate. Each crystal was relaxed beforehand in r²SCAN+rVV10 in VASP. The learned potential PET-MAD ranked its faces and endings, and with D3 chose the arrangement, and but for a ferromagnet set the film's thinning and inner displacements and each slab's far face, which DFT holds as they are. r²SCAN+rVV10 in our DFT code (PAW, 480 eV, dipole correction) relaxed up to 6 Å on each side of the interface, and the same atoms of each slab alone, for up to three pairs of endings. The values are those of the pair with the highest work of separation less what its two cuts cost in the potential. Band edges are those of the unstrained bulk crystals in HSE06, plus any spin–orbit shift from r²SCAN in VASP, lined up by the atoms' potentials in each slab's middle, and followed to the interface along any field there.", "check_against_measurements": {"summary": "The valence offsets were compared with published measurements on 103 pairs, whatever face was measured, and the conduction offsets on 40, many of them derived from measured gaps. They were 0.91 and 0.93 eV off (root mean square). Half of the valence offsets were within 0.38 eV, but 19 missed by over 1 eV, and the worst by 3.9 eV. Sorted afterwards, those with a face that is said to be made neutral by a partly filled plane, or with a warning of a field, did no better than predicting no change, and those with a gap of over 6 eV were about 1.2 eV off. The work and the dipole are unchecked. About a fifth of the library was added after this comparison: most of its magnets, ordered alloys and semimetals, every crystal of over 24 atoms, and those with Pr, Nd or a noble gas.", "properties": {"valence offset": {"bar": "missed, with a mean error in a change of 0.92 eV, against a bar of 0.35 and 1.76 for predicting no change", "least_change_taken_as_resolved": "0.95 eV"}, "conduction offset": {"bar": "missed, with a mean error in a change of 0.70 eV, against a bar of 0.35 and 1.42 for predicting no change", "least_change_taken_as_resolved": "0.95 eV"}}}, "known_limit": "Where a line on other endings gives only their values, their warnings weren't printed. Such an ending may have a field, charge in its bands, next to no gap or rearranged atoms, as about half of those in a test of junctions did.", "warnings": ["Nothing tests whether the two crystals would react, or whether this interface could be grown. Other faces, endings or oxygen contents can give very different values."], "substrate": {"formula": "BaAl2O4", "space_group": "P6_322", "lattice_lengths_A": [5.183, 5.183, 8.867], "face": "(0001)", "cells_in_the_ending": 1, "outer_planes_before_relaxing": "BaO, Al at 1.7 Å, O₃ at 2.2 Å, Al at 2.7 Å", "hse06_gap_eV": 5.63, "spin_orbit_coupling_included": true, "bare_ionisation_energy_eV": 6.02, "bare_electron_affinity_eV": 0.39}, "film": {"formula": "GeS", "space_group": "Pnma", "lattice_lengths_A": [10.519, 3.602, 4.409], "face": "(100)", "cells_in_the_ending": 1, "outer_planes_before_relaxing": "GeS, GeS at 2.5 Å", "hse06_gap_eV": 1.69, "spin_orbit_coupling_included": true, "bare_ionisation_energy_eV": 5.14, "bare_electron_affinity_eV": 3.46}, "fit": "6 cells of GeS(100) on 4 of BaAl₂O₄(0001), with [001] along [1-100], in 93.1 Å² and 260 atoms; the film is strained by +1.8% and −4.1% in the plane and +1.0% along its normal", "values": {"valence_offset_eV": 3.71, "conduction_offset_eV": -0.23, "work_of_separation_J_per_m2": 0.77, "shortest_distance_across_A": 1.91, "interface_dipole_eV": 2.84, "alignment": "straddling (type I), with the lower conduction edge in GeS and the higher valence edge in GeS"}, "standard_errors": {}, "definitions": {"valence_offset_eV": "The film's valence edge less the substrate's.", "conduction_offset_eV": "The film's conduction edge less the substrate's.", "work_of_separation_J_per_m2": "The energy to part the interface into two relaxed slabs, with the film still strained.", "shortest_distance_across_A": "The shortest distance between an atom of the substrate and one of the film.", "interface_dipole_eV": "How far joining raises the film's levels against the substrate's, from where a common vacuum level puts them."}, "search": ["the learned potential PET-MAD, with D3's dispersion, relaxed 32 placings of 2 pairs of endings, and has a work of separation of 0.81 J/m² for this one", "BaAl₂O₄ ends, before relaxing and in one cell of its face, in BaO, Al at 1.7 Å, O₃ at 2.2 Å, Al at 2.7 Å", "GeS ends, before relaxing and in one cell of its face, in GeS, GeS at 2.5 Å"], "other_endings": ["in the same DFT with BaAl₂O₄ ending in Al, O₃ at 0.5 Å, Al at 1.0 Å, BaO at 2.7 Å, which ranks 0.15 J/m² behind: valence offset +2.29 eV, conduction offset −1.65 eV, dipole +0.27 eV and work of separation 0.63 J/m²"], "bonding": "shortest distance across 1.91 Å (Ge–O, the film's atom first); contacts within 1.17 times their covalent radii and 0.7 Å of both atoms' shortest: Ge–O 3.2 per nm² at 1.91–1.93 Å, S–Ba 5.4 per nm² at 3.03–3.39 Å, Ge–Ba 4.3 per nm² at 3.54–3.66 Å", "structure": {"cell_A": [[0.0, 8.978, 0.0], [-10.367, 0.0, 0.0], [0.0, 0.0, 60.48]], "symbols": "Al O O O Al Ba O Al O O O Al Ba O Al O O O Al Ba O Al O O O Al Ba O Al O O O Al Ba O Al O O O Al Ba O Al O O O Al Ba O Al O O O Al Ba O Al O O O Al Ba O Al O O O Al Ba O Al O O O Al Ba O Al O O O Al Ba O Al O O O Al Ba O Al O O O Al Ba O Al O O O Al Ba O Al O O O Al Ba O Al O O O Al Ba O Al O O O Al Ba O Al O O O Al Ba O Al O O O Al Ba O Ge S S Ge Ge S S Ge Ge S S Ge Ge S S Ge Ge S S Ge Ge S S Ge Ge S S Ge Ge S S Ge Ge S S Ge Ge S S Ge Ge S S Ge Ge S S Ge Ge S S Ge Ge S S Ge Ge S S Ge Ge S S Ge Ge S S Ge Ge S S Ge Ge S S Ge Ge S S Ge Ge S S Ge Ge S S Ge Ge S S Ge Ge S S Ge Ge S S Ge Ge S S Ge Ge S S Ge Ge S S Ge Ge S S Ge Ge S S Ge", "substrate_atoms": 140, "positions_from_the_learned_potential_A": [[-2.6, 1.5, 6.82], [-6.87, 2.89, 7.05], [-4.26, 1.59, 7.03], [-4.44, 4.49, 7.03], [-5.19, 2.99, 7.47], [-5.19, 8.98, 9.2], [-5.18, 2.99, 9.22], [-5.18, 2.99, 10.95], [-5.95, 4.49, 11.43], [-6.09, 1.58, 11.43], [-3.5, 2.91, 11.43], [-2.59, 1.5, 11.91], [-5.18, -0.0, 13.65], [-2.59, 1.5, 13.65], [-2.59, 1.5, 15.39], [-6.86, 2.91, 15.87], [-4.27, 1.58, 15.87], [-4.41, 4.49, 15.87], [-5.18, 2.99, 16.34], [-5.18, -0.0, 18.08], [-5.18, 2.99, 18.08], [-5.18, 2.99, 19.82], [-5.95, 4.49, 20.3], [-6.09, 1.58, 20.3], [-3.5, 2.91, 20.3], [-2.59, 1.5, 20.78], [-5.16, 8.96, 22.42], [-2.8, 1.46, 22.51], [-2.57, 1.48, 24.23], [-6.76, 2.86, 24.78], [-4.1, 1.62, 25.08], [-4.34, 4.45, 24.71], [-5.12, 3.03, 25.37], [-5.09, 8.77, 26.89], [-5.24, 3.3, 27.12], [-5.19, 5.98, 6.82], [-9.46, 7.38, 7.05], [-6.86, 6.08, 7.03], [-7.03, 0.0, 7.03], [-7.78, 7.48, 7.47], [-7.78, 4.49, 9.2], [-7.77, 7.48, 9.22], [-7.78, 7.48, 10.95], [-8.54, -0.0, 11.43], [-8.69, 6.07, 11.43], [-6.09, 7.4, 11.43], [-5.18, 5.99, 11.91], [-7.78, 4.49, 13.65], [-5.18, 5.99, 13.65], [-5.18, 5.99, 15.39], [-9.46, 7.4, 15.87], [-6.86, 6.07, 15.87], [-7.01, -0.0, 15.87], [-7.78, 7.48, 16.34], [-7.78, 4.49, 18.08], [-7.78, 7.48, 18.08], [-7.78, 7.48, 19.82], [-8.54, -0.0, 20.3], [-8.69, 6.07, 20.3], [-6.09, 7.4, 20.3], [-5.18, 5.99, 20.78], [-7.69, 4.48, 22.47], [-5.22, 6.02, 22.56], [-5.11, 5.98, 24.33], [-9.34, 7.42, 24.58], [-6.73, 6.12, 24.99], [-6.95, 8.97, 24.88], [-7.78, 7.49, 25.34], [-7.91, 4.32, 26.81], [-8.1, 7.58, 27.08], [-7.78, 1.5, 6.82], [-1.68, 2.89, 7.05], [-9.45, 1.59, 7.03], [-9.63, 4.49, 7.03], [-0.0, 2.99, 7.47], [-0.0, 8.98, 9.2], [-10.36, 2.99, 9.22], [-0.0, 2.99, 10.95], [-0.77, 4.49, 11.43], [-0.91, 1.58, 11.43], [-8.69, 2.91, 11.43], [-7.78, 1.5, 11.91], [0.0, 0.0, 13.65], [-7.78, 1.5, 13.65], [-7.78, 1.5, 15.39], [-1.68, 2.91, 15.87], [-9.46, 1.58, 15.87], [-9.6, 4.49, 15.87], [-0.0, 2.99, 16.34], [0.0, 0.0, 18.08], [-0.0, 2.99, 18.08], [-0.0, 2.99, 19.82], [-0.77, 4.49, 20.3], [-0.91, 1.58, 20.3], [-8.69, 2.91, 20.3], [-7.78, 1.5, 20.78], [-10.34, 8.95, 22.46], [-7.59, 1.44, 22.51], [-7.66, 1.46, 24.24], [-1.57, 2.9, 24.47], [-9.37, 1.61, 24.52], [-9.46, 4.5, 24.52], [-10.27, 3.03, 24.99], [-10.3, 0.37, 26.73], [-10.31, 3.03, 26.72], [-0.01, 5.98, 6.82], [-4.28, 7.38, 7.05], [-1.67, 6.08, 7.03], [-1.85, 0.0, 7.03], [-2.6, 7.48, 7.47], [-2.6, 4.49, 9.2], [-2.59, 7.48, 9.22], [-2.59, 7.48, 10.95], [-3.36, 8.98, 11.43], [-3.5, 6.07, 11.43], [-0.91, 7.4, 11.43], [-0.0, 5.99, 11.91], [-2.59, 4.49, 13.65], [-0.0, 5.99, 13.65], [-0.0, 5.99, 15.39], [-4.27, 7.4, 15.87], [-1.68, 6.07, 15.87], [-1.82, 8.98, 15.87], [-2.59, 7.48, 16.34], [-2.59, 4.49, 18.08], [-2.59, 7.48, 18.08], [-2.59, 7.48, 19.82], [-3.36, 8.98, 20.3], [-3.5, 6.07, 20.3], [-0.91, 7.4, 20.3], [-0.0, 5.99, 20.78], [-2.59, 4.5, 22.45], [-0.15, 6.04, 22.5], [-10.3, 6.01, 24.22], [-4.1, 7.32, 24.86], [-1.51, 6.05, 24.96], [-1.74, 8.97, 24.63], [-2.42, 7.51, 25.32], [-2.33, 4.2, 26.78], [-2.32, 7.85, 27.07], [-3.47, 8.61, 53.66], [-1.74, 1.26, 53.35], [-3.47, 8.0, 51.3], [-1.74, 6.38, 51.0], [-3.47, 0.83, 48.24], [-1.74, 8.18, 47.94], [-3.47, 5.94, 45.86], [-1.74, 7.56, 45.56], [-3.47, 8.75, 42.92], [-1.74, 1.4, 42.63], [-3.47, 8.13, 40.55], [-1.74, 6.51, 40.25], [-3.47, 0.83, 37.61], [-1.74, 8.18, 37.31], [-3.47, 5.94, 35.23], [-1.74, 7.56, 34.94], [-3.52, 8.8, 32.26], [-1.75, 1.41, 31.87], [-3.55, 8.19, 29.79], [-1.93, 6.92, 28.69], [-3.47, 4.12, 53.66], [-1.74, 5.75, 53.35], [-3.47, 3.51, 51.3], [-1.74, 1.89, 51.0], [-3.47, 5.31, 48.24], [-1.74, 3.69, 47.94], [-3.47, 1.45, 45.86], [-1.74, 3.07, 45.56], [-3.47, 4.26, 42.92], [-1.74, 5.88, 42.63], [-3.47, 3.64, 40.55], [-1.74, 2.02, 40.25], [-3.47, 5.31, 37.61], [-1.74, 3.69, 37.31], [-3.47, 1.45, 35.23], [-1.74, 3.07, 34.94], [-3.41, 4.37, 32.24], [-1.73, 5.89, 31.92], [-3.44, 3.76, 29.77], [-1.75, 2.07, 29.6], [-6.93, 8.61, 53.66], [-5.2, 1.26, 53.35], [-6.92, 8.0, 51.3], [-5.2, 6.38, 51.0], [-6.92, 0.83, 48.24], [-5.2, 8.18, 47.94], [-6.93, 5.94, 45.86], [-5.2, 7.56, 45.56], [-6.92, 8.75, 42.92], [-5.2, 1.4, 42.63], [-6.92, 8.13, 40.55], [-5.2, 6.51, 40.25], [-6.92, 0.83, 37.61], [-5.2, 8.18, 37.31], [-6.93, 5.94, 35.23], [-5.2, 7.56, 34.94], [-6.89, 8.79, 32.23], [-5.19, 1.37, 31.97], [-6.85, 8.25, 29.77], [-5.22, 6.49, 29.64], [-6.93, 4.12, 53.66], [-5.2, 5.75, 53.35], [-6.92, 3.51, 51.3], [-5.2, 1.89, 51.0], [-6.92, 5.31, 48.24], [-5.2, 3.69, 47.94], [-6.93, 1.45, 45.86], [-5.2, 3.07, 45.56], [-6.92, 4.26, 42.92], [-5.2, 5.88, 42.63], [-6.92, 3.64, 40.55], [-5.2, 2.02, 40.25], [-6.92, 5.31, 37.61], [-5.2, 3.69, 37.31], [-6.93, 1.45, 35.23], [-5.2, 3.07, 34.94], [-6.99, 4.36, 32.27], [-5.21, 5.96, 31.94], [-6.95, 3.7, 29.8], [-5.18, 2.44, 28.83], [-0.02, 8.61, 53.66], [-8.65, 1.26, 53.35], [-0.01, 8.0, 51.3], [-8.65, 6.38, 51.0], [-0.01, 0.83, 48.24], [-8.65, 8.18, 47.94], [-0.02, 5.94, 45.86], [-8.65, 7.56, 45.56], [-0.01, 8.75, 42.92], [-8.65, 1.4, 42.63], [-0.01, 8.13, 40.55], [-8.65, 6.51, 40.25], [-0.01, 0.83, 37.61], [-8.65, 8.18, 37.31], [-0.02, 5.94, 35.23], [-8.65, 7.56, 34.94], [-0.02, 8.69, 32.01], [-8.66, 1.4, 31.87], [-0.03, 8.2, 29.56], [-8.47, 6.85, 28.81], [-0.02, 4.12, 53.66], [-8.65, 5.75, 53.35], [-0.01, 3.51, 51.3], [-8.65, 1.89, 51.0], [-0.01, 5.31, 48.24], [-8.65, 3.69, 47.94], [-0.02, 1.45, 45.86], [-8.65, 3.07, 45.56], [-0.01, 4.26, 42.92], [-8.65, 5.88, 42.63], [-0.01, 3.64, 40.55], [-8.65, 2.02, 40.25], [-0.01, 5.31, 37.61], [-8.65, 3.69, 37.31], [-0.02, 1.45, 35.23], [-8.65, 3.07, 34.94], [-0.02, 4.36, 32.29], [-8.67, 5.89, 31.94], [-0.01, 3.65, 29.87], [-8.66, 2.05, 29.59]], "relaxed_positions_A": [[-2.6, 1.5, 6.82], [-6.87, 2.89, 7.05], [-4.26, 1.59, 7.03], [-4.44, 4.49, 7.03], [-5.19, 2.99, 7.47], [-5.19, 8.98, 9.2], [-5.18, 2.99, 9.22], [-5.18, 2.99, 10.95], [-5.95, 4.49, 11.43], [-6.09, 1.58, 11.43], [-3.5, 2.91, 11.43], [-2.59, 1.5, 11.91], [-5.18, 0.0, 13.65], [-2.59, 1.5, 13.65], [-2.59, 1.5, 15.39], [-6.86, 2.91, 15.87], [-4.27, 1.58, 15.87], [-4.41, 4.49, 15.87], [-5.18, 2.99, 16.34], [-5.18, 0.0, 18.08], [-5.18, 2.99, 18.08], [-5.18, 2.99, 19.82], [-5.95, 4.49, 20.3], [-6.09, 1.58, 20.3], [-3.5, 2.91, 20.3], [-2.59, 1.5, 20.78], [-5.16, 8.95, 22.47], [-2.81, 1.46, 22.51], [-2.56, 1.48, 24.23], [-6.75, 2.86, 24.76], [-4.09, 1.62, 25.09], [-4.33, 4.44, 24.69], [-5.11, 3.03, 25.37], [-5.08, 8.75, 26.92], [-5.25, 3.31, 27.11], [-5.19, 5.98, 6.82], [-9.46, 7.38, 7.05], [-6.86, 6.08, 7.03], [-7.03, 0.0, 7.03], [-7.78, 7.48, 7.47], [-7.78, 4.49, 9.2], [-7.77, 7.48, 9.22], [-7.78, 7.48, 10.95], [-8.54, 0.0, 11.43], [-8.69, 6.07, 11.43], [-6.09, 7.4, 11.43], [-5.18, 5.99, 11.91], [-7.78, 4.49, 13.65], [-5.18, 5.99, 13.65], [-5.18, 5.99, 15.39], [-9.46, 7.4, 15.87], [-6.86, 6.07, 15.87], [-7.01, 0.0, 15.87], [-7.78, 7.48, 16.34], [-7.78, 4.49, 18.08], [-7.78, 7.48, 18.08], [-7.78, 7.48, 19.82], [-8.54, 0.0, 20.3], [-8.69, 6.07, 20.3], [-6.09, 7.4, 20.3], [-5.18, 5.99, 20.78], [-7.67, 4.47, 22.51], [-5.22, 6.03, 22.56], [-5.1, 5.98, 24.33], [-9.31, 7.41, 24.54], [-6.71, 6.12, 25.01], [-6.92, 8.97, 24.85], [-7.77, 7.5, 25.33], [-7.9, 4.32, 26.83], [-8.12, 7.63, 27.06], [-7.78, 1.5, 6.82], [-1.68, 2.89, 7.05], [-9.45, 1.59, 7.03], [-9.63, 4.49, 7.03], [-0.0, 2.99, 7.47], [-0.0, 8.98, 9.2], [-10.36, 2.99, 9.22], [0.0, 2.99, 10.95], [-0.77, 4.49, 11.43], [-0.91, 1.58, 11.43], [-8.69, 2.91, 11.43], [-7.78, 1.5, 11.91], [0.0, 0.0, 13.65], [-7.78, 1.5, 13.65], [-7.78, 1.5, 15.39], [-1.68, 2.91, 15.87], [-9.46, 1.58, 15.87], [-9.6, 4.49, 15.87], [0.0, 2.99, 16.34], [0.0, 0.0, 18.08], [0.0, 2.99, 18.08], [0.0, 2.99, 19.82], [-0.77, 4.49, 20.3], [-0.91, 1.58, 20.3], [-8.69, 2.91, 20.3], [-7.78, 1.5, 20.78], [-10.33, 8.95, 22.49], [-7.6, 1.44, 22.5], [-7.65, 1.46, 24.24], [-1.55, 2.9, 24.44], [-9.36, 1.6, 24.54], [-9.44, 4.5, 24.49], [-10.26, 3.03, 24.98], [-10.31, 0.4, 26.77], [-10.32, 3.05, 26.71], [-0.01, 5.98, 6.82], [-4.28, 7.38, 7.05], [-1.67, 6.08, 7.03], [-1.85, 0.0, 7.03], [-2.6, 7.48, 7.47], [-2.6, 4.49, 9.2], [-2.59, 7.48, 9.22], [-2.59, 7.48, 10.95], [-3.36, 8.98, 11.43], [-3.5, 6.07, 11.43], [-0.91, 7.4, 11.43], [0.0, 5.99, 11.91], [-2.59, 4.49, 13.65], [0.0, 5.99, 13.65], [0.0, 5.99, 15.39], [-4.27, 7.4, 15.87], [-1.68, 6.07, 15.87], [-1.82, 8.98, 15.87], [-2.59, 7.48, 16.34], [-2.59, 4.49, 18.08], [-2.59, 7.48, 18.08], [-2.59, 7.48, 19.82], [-3.36, 8.98, 20.3], [-3.5, 6.07, 20.3], [-0.91, 7.4, 20.3], [0.0, 5.99, 20.78], [-2.58, 4.5, 22.49], [-0.17, 6.04, 22.5], [-10.29, 6.01, 24.21], [-4.08, 7.33, 24.83], [-1.5, 6.05, 24.97], [-1.72, 8.97, 24.62], [-2.4, 7.51, 25.32], [-2.31, 4.19, 26.8], [-2.33, 7.85, 27.06], [-3.47, 8.5, 53.55], [-1.74, 1.15, 53.23], [-3.47, 7.89, 51.19], [-1.74, 6.27, 50.88], [-3.47, 0.72, 48.12], [-1.74, 8.07, 47.82], [-3.47, 5.83, 45.74], [-1.74, 7.45, 45.45], [-3.47, 8.64, 42.8], [-1.74, 1.29, 42.51], [-3.47, 8.02, 40.43], [-1.74, 6.4, 40.14], [-3.47, 0.72, 37.49], [-1.74, 8.07, 37.2], [-3.47, 5.83, 35.12], [-1.74, 7.45, 34.82], [-3.53, 8.79, 32.27], [-1.75, 1.37, 31.84], [-3.55, 8.17, 29.79], [-1.92, 6.92, 28.69], [-3.47, 4.01, 53.55], [-1.74, 5.64, 53.23], [-3.47, 3.4, 51.19], [-1.74, 1.78, 50.88], [-3.47, 5.2, 48.12], [-1.74, 3.58, 47.82], [-3.47, 1.34, 45.74], [-1.74, 2.96, 45.45], [-3.47, 4.15, 42.8], [-1.74, 5.77, 42.51], [-3.47, 3.53, 40.43], [-1.74, 1.91, 40.14], [-3.47, 5.2, 37.49], [-1.74, 3.58, 37.2], [-3.47, 1.34, 35.12], [-1.74, 2.96, 34.82], [-3.39, 4.37, 32.25], [-1.72, 5.9, 31.85], [-3.44, 3.74, 29.76], [-1.76, 2.06, 29.58], [-6.93, 8.5, 53.55], [-5.2, 1.15, 53.23], [-6.92, 7.89, 51.19], [-5.19, 6.27, 50.88], [-6.92, 0.72, 48.12], [-5.19, 8.07, 47.82], [-6.92, 5.83, 45.74], [-5.2, 7.45, 45.45], [-6.92, 8.64, 42.8], [-5.19, 1.29, 42.51], [-6.92, 8.02, 40.43], [-5.19, 6.4, 40.14], [-6.92, 0.72, 37.49], [-5.19, 8.07, 37.2], [-6.92, 5.83, 35.12], [-5.2, 7.45, 34.82], [-6.87, 8.78, 32.22], [-5.19, 1.36, 31.9], [-6.84, 8.21, 29.76], [-5.21, 6.48, 29.63], [-6.93, 4.01, 53.55], [-5.2, 5.64, 53.23], [-6.92, 3.4, 51.19], [-5.19, 1.78, 50.88], [-6.92, 5.2, 48.12], [-5.19, 3.58, 47.82], [-6.92, 1.34, 45.74], [-5.2, 2.96, 45.45], [-6.92, 4.15, 42.8], [-5.19, 5.77, 42.51], [-6.92, 3.53, 40.43], [-5.19, 1.91, 40.14], [-6.92, 5.2, 37.49], [-5.19, 3.58, 37.2], [-6.92, 1.34, 35.12], [-5.2, 2.96, 34.82], [-7.0, 4.37, 32.28], [-5.2, 5.95, 31.91], [-6.95, 3.7, 29.8], [-5.19, 2.45, 28.82], [-0.01, 8.5, 53.55], [-8.65, 1.15, 53.23], [-0.01, 7.89, 51.19], [-8.65, 6.27, 50.88], [-0.01, 0.72, 48.12], [-8.65, 8.07, 47.82], [-0.01, 5.83, 45.74], [-8.65, 7.45, 45.45], [-0.01, 8.64, 42.8], [-8.65, 1.29, 42.51], [-0.01, 8.02, 40.43], [-8.65, 6.4, 40.14], [-0.01, 0.72, 37.49], [-8.65, 8.07, 37.2], [-0.01, 5.83, 35.12], [-8.65, 7.45, 34.82], [-0.02, 8.67, 32.03], [-8.66, 1.37, 31.83], [-0.02, 8.19, 29.55], [-8.49, 6.87, 28.8], [-0.01, 4.01, 53.55], [-8.65, 5.64, 53.23], [-0.01, 3.4, 51.19], [-8.65, 1.78, 50.88], [-0.01, 5.2, 48.12], [-8.65, 3.58, 47.82], [-0.01, 1.34, 45.74], [-8.65, 2.96, 45.45], [-0.01, 4.15, 42.8], [-8.65, 5.77, 42.51], [-0.01, 3.53, 40.43], [-8.65, 1.91, 40.14], [-0.01, 5.2, 37.49], [-8.65, 3.58, 37.2], [-0.01, 1.34, 35.12], [-8.65, 2.96, 34.82], [-0.02, 4.36, 32.27], [-8.67, 5.9, 31.87], [-0.02, 3.63, 29.85], [-8.64, 2.05, 29.58]], "largest_force_eV_per_A": 0.05}, "run_times": ["structure search with the learned potential PET-MAD and D3 (260 atoms): 646 s on 16 vCPUs (AMD EPYC).", "r²SCAN+rVV10 potentials and edges of a bulk crystal in our DFT code, 2 runs (8 to 14 atoms): 6 s each on 16 vCPUs (AMD EPYC, Intel Xeon).", "HSE06 band edges of a bulk crystal in our DFT code, 2 runs (8 to 14 atoms): 6 to 11 s each on 16 vCPUs (AMD EPYC).", "r²SCAN+rVV10 relaxation of a slab in our DFT code, 5 runs (120 to 260 atoms): 69 to 1,553 s each on 16 vCPUs (AMD EPYC, Intel Xeon).", "r²SCAN+rVV10 single point of a slab in our DFT code, 2 runs (260 atoms): 212 to 249 s each on 60 vCPUs (AMD EPYC).", "r²SCAN+rVV10 single point of a slab in our DFT code, 3 runs (120 to 140 atoms): 71 to 180 s each on 16 vCPUs (AMD EPYC, Intel Xeon)."]}